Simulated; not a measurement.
{"formula": "Cs4CuSb2Br12", "space_group": "C2/m", "property": "plasma frequency and Fermi velocity", "method": {"name": "r²SCAN+U+rVV10 (U = 3 eV on Cu)", "program": "The DFT code and BoltzTraP2 26.3.1", "known_error": "In our tests on 28 metals, its plasma frequencies missed the measured ones by 13% in the median and were mostly too high, most of all in the magnets Fe and FeSn, at 1.7 and 2.6 times the measured."}, "notes": ["BoltzTraP2 interpolated the bands from 242 irreducible k-points. The sums over the Fermi surface are at 300 K, without spin–orbit coupling. The plasma frequency is Drude's, unscreened. All electrons are taken to have one mean free path λ, which isn't calculated. Correlations that make electrons heavier are left out."], "caution": "The crystal's structure or ground state is in some doubt; see the notes after the results.", "structure": {"cell": {"a": 13.467, "b": 7.597, "c": 13.454, "beta": 111.24}, "sites": [["Cs", "4i", 0.1231, 0, 0.3728], ["Cs", "4i", 0.3737, 0, 0.1232], ["Cu", "2a", 0, 0, 0], ["Sb", "4i", 0.2502, 0, 0.7449], ["Br", "4i", 0.1262, 0, 0.8735], ["Br", "4i", 0.3741, 0, 0.6249], ["Br", "8j", 0.116, 0.2347, 0.1169], ["Br", "8j", 0.1274, 0.2494, 0.625]], "relaxed_in": "r²SCAN+U+rVV10 (U = 3 eV on Cu)", "starting_structure": "a guess, made by putting other elements into another crystal's structure, and relaxing or resizing it with learned potentials"}, "values": {"plasma_frequency_eV": 1.09, "rms_fermi_velocity_1e5_m_per_s": 3.28, "resistivity_times_mean_free_path_1e-16_ohm_m2": 144, "lowest_plasma_frequency_eV": 0.57, "highest_plasma_frequency_eV": 1.7, "resistivity_times_mean_free_path_along_best_axis_1e-16_ohm_m2": 61.1, "resistivity_times_mean_free_path_along_worst_axis_1e-16_ohm_m2": 511}, "ground_state": {"method": "r²SCAN+U+rVV10", "program": "dft", "energy_above_hull_meV_per_atom": 0, "magnetic_order": "none"}, "notes_on_the_results": {"notes": ["The plasma frequency is 1.70 eV along b, 0.60 at 19° from the normal to the bc plane and 0.57 at 19° from c, with a root mean square of 1.09. On their own k-mesh, these sums have 0.14 states per eV and atom at the Fermi level.", "The resistivity times λ is 61.1 × 10⁻¹⁶ Ω m² along b, 401 at 9° from [10−1] and 511 at 9° from [101], with a harmonic mean of 144.", "The remaining notes are on the crystal's structure and ground state.", "The ground state's Fermi level lies about 0.3 eV below a gap of about 1.7 eV, with 1 hole between them for every 19 atoms.", "The crystal comes out as a metal with its U, which suits insulators: a U favours moments, and an order of charges or orbitals that would open a gap can be missed."]}, "run_times": {"this_property": ["r²SCAN+U+rVV10 single point with band energies, 5 runs (19 atoms, 160 k-points): from 36 s (bands at 34 k-points) to 2.2 min (bands at 320 k-points) on 16 vCPUs (Intel Xeon), summing to 6.7 min.", "BoltzTraP2, band interpolation and Boltzmann transport, 3 runs (19 atoms, 2 bands): from 2 s (34 irreducible k-points) to 3 s (104 irreducible k-points) on 4 vCPUs (AMD EPYC), summing to 7 s.", "Together these used 1.8 vCPU-hours."]}}